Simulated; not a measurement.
{"series": "The cleavage of fcc crystals on (1 1 1), with Cr on their sites, 1 in 4 cells", "what_changes": "the crystal", "about": "These values are gathered from the members' own records, and the series may have further members that aren't given here. A pair of members is compared in the methods that have both. The methods disagree on it if two put it in opposite orders, each by more than any stated margin, and it's otherwise too close to tell if one is within that margin. Signs are counted likewise. A percentage is null where the mean size is within the margin. Agreement between methods doesn't show that they're right.", "quantities": [{"quantity": "the change in the relaxed work of separation, in eV for each guest", "methods_and_checks": ["The work of separation is the energy to part the crystal at a cut, per unit area, and so is the sum of the two new faces' energies. The rigid one moves the two sides apart with no atom relaxed, and the traction is its slope with the opening. The relaxed work's change for each guest is the guest's energy on the new face less that in the crystal, which is the segregation energy in Rice and Wang's theory of embrittlement. A negative one weakens the crystal. The number of guests is fixed, as in a fast fracture, and every cell is neutral. r²SCAN relaxed a member in VASP 6.6.1 (a patched build), and any other functional is a single point on its structures, strained to its own lattice but for HSE06 and r²SCAN+rVV10. On the cases calculated so far, the main method missed its check against published measurements, most of them taken from abstracts or at second hand: against solutes' measured enthalpies of segregation to elements' surfaces, the sign was right in 63 of 69. The size was off by 85% (0.33 eV) at the median of 30, and typically 1.7 times the measured one, and the order was right in 87% of the pairs whose measurements differ by over 30%."], "members": [{"member": "Al", "r2SCAN": 0.16, "PBEsol": 0.36, "RPBE": 0.23, "r2SCAN+rVV10": 0.19}, {"member": "Cu", "r2SCAN": -0.08, "PBEsol": 0.09, "RPBE": 0.11, "r2SCAN+rVV10": -0.09}, {"member": "Rh", "note": "r²SCAN gave the host's atoms at the faces moments of up to 0.64 μB, though the crystal isn't a magnet. It tends to overstate metals' magnetism.", "r2SCAN": 0.08, "PBEsol": 0.32, "RPBE": 0.25, "r2SCAN+rVV10": 0.04}, {"member": "Ir", "note": "r²SCAN gave the host's atoms at the faces moments of up to 0.44 μB, though the crystal isn't a magnet. It tends to overstate metals' magnetism.", "r2SCAN": 0.28, "PBEsol": 0.51, "RPBE": 0.42, "r2SCAN+rVV10": 0.23}], "agreement": {"margin": 0.03, "all methods": {"on_each_member's_sign": {"agree": 3, "disagree": 1}, "on_each_pair's_order": {"agree": 5, "disagree": 0, "too_close_to_tell": 1}}, "PBEsol against r2SCAN": {"on_each_member's_sign": {"agree": 3, "disagree": 1}, "on_each_pair's_order": {"agree": 6, "disagree": 0}, "mean_difference": 0.21, "mean_absolute_difference_as_percent_of_the_mean_size": 140.0, "mean_absolute_difference_in_changes_between_members_as_percent_of_their_mean_size": 20.7}, "RPBE against r2SCAN": {"on_each_member's_sign": {"agree": 3, "disagree": 1}, "on_each_pair's_order": {"agree": 5, "disagree": 0, "too_close_to_tell": 1}, "mean_difference": 0.142, "mean_absolute_difference_as_percent_of_the_mean_size": 95.0, "mean_absolute_difference_in_changes_between_members_as_percent_of_their_mean_size": 33.6}, "r2SCAN+rVV10 against r2SCAN": {"on_each_member's_sign": {"agree": 4, "disagree": 0}, "on_each_pair's_order": {"agree": 6, "disagree": 0}, "mean_difference": -0.0175, "mean_absolute_difference_as_percent_of_the_mean_size": 21.7, "mean_absolute_difference_in_changes_between_members_as_percent_of_their_mean_size": 23.3}}}, {"quantity": "the change in the peak of the rigid traction, in per cent", "methods_and_checks": ["The work of separation is the energy to part the crystal at a cut, per unit area, and so is the sum of the two new faces' energies. The rigid one moves the two sides apart with no atom relaxed, and the traction is its slope with the opening. The relaxed work's change for each guest is the guest's energy on the new face less that in the crystal, which is the segregation energy in Rice and Wang's theory of embrittlement. A negative one weakens the crystal. The number of guests is fixed, as in a fast fracture, and every cell is neutral. r²SCAN relaxed a member in VASP 6.6.1 (a patched build), and any other functional is a single point on its structures, strained to its own lattice but for HSE06 and r²SCAN+rVV10. On the cases calculated so far, the main method missed its check against published measurements, most of them taken from abstracts or at second hand: against solutes' measured enthalpies of segregation to elements' surfaces, the sign was right in 63 of 69. The size was off by 85% (0.33 eV) at the median of 30, and typically 1.7 times the measured one, and the order was right in 87% of the pairs whose measurements differ by over 30%."], "members": [{"member": "Al", "r2SCAN": 7.2, "PBEsol": 17.2, "RPBE": 12.3, "r2SCAN+rVV10": 7.7}, {"member": "Cu", "r2SCAN": -0.8, "PBEsol": 1.7, "RPBE": 1.8, "r2SCAN+rVV10": -0.8}, {"member": "Rh", "note": "r²SCAN gave the host's atoms at the faces moments of up to 0.64 μB, though the crystal isn't a magnet. It tends to overstate metals' magnetism.", "r2SCAN": -1.2, "PBEsol": 1.2, "RPBE": 0.7, "r2SCAN+rVV10": -1.5}, {"member": "Ir", "note": "r²SCAN gave the host's atoms at the faces moments of up to 0.44 μB, though the crystal isn't a magnet. It tends to overstate metals' magnetism.", "r2SCAN": -0.2, "PBEsol": 2.0, "RPBE": 1.2, "r2SCAN+rVV10": -0.4}], "agreement": {"margin": 1.0, "all methods": {"on_each_member's_sign": {"agree": 1, "disagree": 1, "too_close_to_tell": 2}, "on_each_pair's_order": {"agree": 3, "disagree": 0, "too_close_to_tell": 3}}, "PBEsol against r2SCAN": {"on_each_member's_sign": {"agree": 1, "disagree": 1, "too_close_to_tell": 2}, "on_each_pair's_order": {"agree": 3, "disagree": 0, "too_close_to_tell": 3}, "mean_difference": 4.28, "mean_absolute_difference_as_percent_of_the_mean_size": 181.9, "mean_absolute_difference_in_changes_between_members_as_percent_of_their_mean_size": 91.1}, "RPBE against r2SCAN": {"on_each_member's_sign": {"agree": 1, "disagree": 0, "too_close_to_tell": 3}, "on_each_pair's_order": {"agree": 3, "disagree": 0, "too_close_to_tell": 3}, "mean_difference": 2.75, "mean_absolute_difference_as_percent_of_the_mean_size": 117.0, "mean_absolute_difference_in_changes_between_members_as_percent_of_their_mean_size": 45.7}, "r2SCAN+rVV10 against r2SCAN": {"on_each_member's_sign": {"agree": 2, "disagree": 0, "too_close_to_tell": 2}, "on_each_pair's_order": {"agree": 3, "disagree": 0, "too_close_to_tell": 3}, "mean_difference": 0.0, "mean_absolute_difference_as_percent_of_the_mean_size": 10.6, "mean_absolute_difference_in_changes_between_members_as_percent_of_their_mean_size": 10.1}}}]}